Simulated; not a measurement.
{"film": "amorphous Ga–Zn oxide (Ga:Zn = 5:1)", "defect": "an oxygen vacancy", "series": "Oxygen vacancies in amorphous Ga–Zn oxide (Ga:Zn = 5:1), from site to site", "method": "Plane-wave PAW DFT in our DFT code, at the one k-point (¼, ¼, ¼) and at the film's own fixed lattice. r²SCAN found the structures, with the middle of a smooth cutoff at 330 eV in the searches and then at 540 eV. HSE06, DD-PBE0 and HISS are single points at those structures, at 510 eV. DD-PBE0 has 1/ε∞ = 0.309 of exact exchange, by the film's calculated ε∞, and HISS is a double range-separated hybrid. An even number of electrons was relaxed without spin, and then tested for a lower magnetic state in r²SCAN, but in the hybrids only at saddles with a narrow gap. \"HSE06, relaxed\" is no single point, but has each structure converged again in HSE06. At each charge DFT relaxed starting structures about the site, and for a full shell that stayed there a learned potential proposed more. The lowest form at the site was taken, which needn't be the lowest in the cell. Where hops were searched, it then settled, step by step, into any lower minimum that it reaches with its electrons kept, either over less than 0.2 eV or, if that minimum is no hop away, by a way no higher than its lowest hop. Values are for the settled form unless they say otherwise. A vacancy lies at that O site of the perfect film which is left over when all O are matched to those by the least movement, so it can move while trapped electrons stay on some of the same metals. An ionised one often settles at another site, and its main level then includes that move. Annealing, which wasn't done, would let an ionised one find lower sites and the glass close up further about it, and so raise its levels. A hop moves an O or H by over 1.5 Å to another site, or changes what an H is bonded to. It keeps any trapped electrons at every minimum and saddle on its way, and in r²SCAN has a barrier back of at least 0.15 eV. Its barrier is r²SCAN's highest saddle over the start, with no zero-point energy or correction for images. Where it has several, those within 0.1 eV of that one were tested too, and some lower ones, as where its prefactor is large. Its rate adds the waiting time over any of them that lengthens the wait by a quarter or more in some method. An untested one may still be the slowest. A rate is along that one way, and counts no time in any minimum but the start. A hop's end may fall further. A single hop may be undone, so these aren't the activation energies of diffusion. Climbing-image nudged elastic bands (NEBs) ran towards the likeliest neighbouring minima. A saddle was sought at each hump, and any that converged was relaxed down both sides, until saddles, or NEBs with no hump, joined the two ends, or a few rounds had run. The lowest hops found are given, with each sort of end in turn. Rates are from harmonic transition-state theory with quantum modes and no thermal expansion, times Skodje and Truhlar's tunnelling factor for a parabolic barrier. A prefactor is one saddle's rate divided by exp(−barrier/kT), so it includes the zero-point energy, which the barrier leaves out. Every method's rate has r²SCAN's prefactor, in which any other mode within 15 cm⁻¹ of zero counts as 15. The modes are the whole cell's, at the lower cutoff. Structures and charges are r²SCAN's. In, Ga and Zn count as bonded to O within 2.65, 2.35 and 2.5 Å, and to H within 2.45, 2.2 and 2.25. A bond to O is broken or made if it passes that by 0.15 Å on both sides. Coordinates are in Å from the O, the vacant site, the H or the middle of two H.", "film's_making": "The film is modelled by 8 cubic, periodic and stoichiometric cells of 174 atoms, with no surface and no hydrogen of their own. A learned potential cooled each from a melt, at 10 K/ps from 1,900 to 700 K, at no pressure. r²SCAN relaxed the cells to zero pressure, though a cube keeps a shear stress of about 1 GPa, and aged them: it put a vacancy (neutral, and +2) or a proton at each O, or a hydride beside each metal atom, relaxed, undid that and relaxed again, and kept any form that was over 0.04 eV lower with no O–O or metal–metal bond. A wider search can still find lower ones. A sputtered or ALD film isn't made so, and its structure may differ.", "known_errors": "At 34 sites r²SCAN's search was repeated with twice the effort and another seed. Of their 50 lowest barriers, 37 stayed within 0.05 eV. The rest moved by a median of 24%, and three several-fold, mostly as the defect began in another form. At the full cutoff and with opposite finite differences, 12 hops' r²SCAN prefactors moved by 0.08 of a decade (root mean square; 20%), but the harmonic approximation itself wasn't tested. Converged again in cells eight times as large, in r²SCAN at the lower cutoff, 61 barriers moved by 0.10 eV (root mean square; 12% of their mean), and most where the defect rearranges the film widely. Nine more had saddles whose filled level lay over r²SCAN's conduction edge or within 0.3 eV of it, and at least four of those ionised. Even with their electrons kept at the defect, the nine fell by 25% on average (17% in HSE06 at those structures), and two by over 75%. At the same structures, 31 r²SCAN barriers differed in VASP by 0.05 eV (root mean square; 6%). Against the RPA at the same structures, 36 barriers of defects with H were on average 12% lower in r²SCAN, and 7 to 8% in HSE06 and DD-PBE0, while HISS's scattered by 12%. For 24 of bare vacancies, the root mean square difference was 5% in HSE06 and DD-PBE0, 10% in r²SCAN and 14% in HISS. ", "lab_check": "We found no measured barrier or rate that is known to be this defect's, so these values are unchecked. Models of films' anneals and transistors' drift that were built on like calculations have missed their tests against measurements.", "cell": {"atoms": "Ga60 Zn12 O102", "side_Å": 12.78, "film's_density_g/cm³": 5.2}, "site": "cell 6, site 129 (GaZn2), an O that was chosen at random, apart from its cell's others", "charges": [{"charge": "+2", "start": {"vacant_O_site_in_the_perfect_film,_which_isn't_the_chosen_one": {"its_metals_(and_how_many_O_each_has)": "Ga at 1.85 Å (4 O), Ga at 1.91 Å (4 O), Ga at 1.92 Å (4 O)", "Bader_charge_e": -1.33, "electron's_potential_energy_over_the_mean_at_O_eV": -0.2}}, "search": "30 relaxations at neighbouring places, 130 NEBs and 145 saddles", "hops": [{"hop": "the vacancy moves", "saddles_on_the_way": 2, "film's_change": {"furthest_move": "O by 1.76 Å", "move_over_0.5_Å": "2 O and 2 Ga", "bonds_broken": "5 Ga–O", "bonds_made": "2 Ga–O"}, "saddle": {"its_unstable_mode_moves_most": "O", "moving_O's_metals": "Ga at 1.77 Å (4 O), Ga at 1.77 Å (4 O)", "atoms_within_3.5_Å_of_the_moving_O_xyz": "O 0.00 0.00 0.00; Ga -0.08 1.10 1.38; Ga -0.48 -0.54 -1.62; O -1.04 -2.29 -1.09; O 1.19 -0.74 -2.38; O -1.54 0.39 2.35; O 0.26 2.00 -2.02; Ga 2.54 0.03 -1.43; O 0.05 2.88 0.76; O 2.57 1.53 -0.28; O 0.90 0.51 2.87; Ga 1.34 2.89 -0.78; O -1.23 -0.02 -3.26", "imaginary_wavenumber_cm⁻¹": 63}, "end": {"metals_about_the_emptied_site": "Ga3"}, "end_over_the_start_eV": {"r²SCAN": -0.27, "HSE06": -0.38, "DD-PBE0": -0.46, "HISS": -0.62, "HSE06, relaxed": -0.38}, "barrier_eV": {"r²SCAN": 0.27, "HSE06": 0.19, "DD-PBE0": 0.13, "HISS": -0.03, "HSE06, relaxed": 0.19}, "barrier's_range_across_methods": {"eV": 0.3, "percent_of_their_mean": 201}, "zero-point_change_eV": 0.06, "other_saddles_that_slow_it": [{"over_r²SCAN's_highest_eV": {"r²SCAN": -0.03, "HSE06": 0.0, "DD-PBE0": 0.05, "HISS": 0.17}, "imaginary_wavenumber_cm⁻¹": 69, "zero-point_change_eV": 0.02, "prefactor_THz": {"100 °C": 0.63, "250 °C": 0.71, "400 °C": 0.74}}], "rates": {"100 °C": {"prefactor_THz": 0.2, "log10_of_the_rate_per_second": {"r²SCAN": 7.6, "HSE06": 8.6, "DD-PBE0": 9.2, "HISS": 9.9, "HSE06, relaxed": 8.6}, "range_in_decades": 2.4}, "250 °C": {"prefactor_THz": 0.29, "log10_of_the_rate_per_second": {"r²SCAN": 8.8, "HSE06": 9.5, "DD-PBE0": 9.9, "HISS": 10.5, "HSE06, relaxed": 9.5}, "range_in_decades": 1.8}, "400 °C": {"prefactor_THz": 0.34, "log10_of_the_rate_per_second": {"r²SCAN": 9.4, "HSE06": 9.9, "DD-PBE0": 10.3, "HISS": 10.8, "HSE06, relaxed": 9.9}, "range_in_decades": 1.4}}, "notes": ["Its rates count the other saddle given too, while the barrier and the prefactor beside them are those of r²SCAN's highest alone. A height over it is from single points at both saddles, as the search left them, with spin tested only at a narrow gap. Relaxed HSE06 takes HSE06's."]}, {"hop": "the vacancy moves", "saddles_on_the_way": 3, "film's_change": {"furthest_move": "O by 1.82 Å", "move_over_0.5_Å": "9 O, 6 Ga and 3 Zn", "bonds_broken": "9 Ga–O and 3 Zn–O", "bonds_made": "3 Ga–O and 2 Zn–O"}, "saddle": {"its_unstable_mode_moves_most": "O", "moving_O's_metals": "Ga at 1.83 Å (4 O), Ga at 1.85 Å (4 O)", "atoms_within_3.5_Å_of_the_moving_O_xyz": "O 0.00 0.00 0.00; Ga 0.41 0.26 1.76; Ga -1.08 -1.35 -0.66; O -0.75 1.02 -2.29; Ga 1.09 1.51 -1.91; Ga -1.57 2.04 -0.94; O -0.68 -0.85 2.71; O 0.71 2.14 1.93; O 0.06 2.90 -0.85; O 0.03 -2.49 -1.72; O -2.00 -2.23 0.62; O 1.94 -0.13 -2.40; O -2.46 -1.13 -2.00; O 0.61 -3.21 0.94; Zn 3.05 -1.07 -1.18; O 1.88 0.19 2.93; O -1.93 2.79 0.82", "imaginary_wavenumber_cm⁻¹": 62}, "end": {"metals_about_the_emptied_site": "Ga3"}, "end_over_the_start_eV": {"r²SCAN": -0.84, "HSE06": -0.97, "DD-PBE0": -1.09, "HISS": -1.34, "HSE06, relaxed": -0.98}, "barrier_eV": {"r²SCAN": 0.32, "HSE06": 0.23, "DD-PBE0": 0.15, "HISS": -0.01, "HSE06, relaxed": 0.23}, "barrier's_range_across_methods": {"eV": 0.33, "percent_of_their_mean": 182}, "zero-point_change_eV": 0.08, "other_saddles_that_slow_it": [{"over_r²SCAN's_highest_eV": {"r²SCAN": -0.08, "HSE06": -0.03, "DD-PBE0": 0.03, "HISS": 0.15}, "imaginary_wavenumber_cm⁻¹": 69, "zero-point_change_eV": 0.02, "prefactor_THz": {"100 °C": 0.63, "250 °C": 0.71, "400 °C": 0.74}}, {"over_r²SCAN's_highest_eV": {"r²SCAN": -0.1, "HSE06": -0.09, "DD-PBE0": -0.06, "HISS": -0.01}, "imaginary_wavenumber_cm⁻¹": 78, "zero-point_change_eV": 0.06, "prefactor_THz": {"100 °C": 0.13, "250 °C": 0.18, "400 °C": 0.21}}], "rates": {"100 °C": {"prefactor_THz": 0.09, "log10_of_the_rate_per_second": {"r²SCAN": 6.6, "HSE06": 7.8, "DD-PBE0": 8.8, "HISS": 9.9, "HSE06, relaxed": 7.8}, "range_in_decades": 3.3}, "250 °C": {"prefactor_THz": 0.15, "log10_of_the_rate_per_second": {"r²SCAN": 8.0, "HSE06": 8.9, "DD-PBE0": 9.5, "HISS": 10.4, "HSE06, relaxed": 8.8}, "range_in_decades": 2.4}, "400 °C": {"prefactor_THz": 0.18, "log10_of_the_rate_per_second": {"r²SCAN": 8.8, "HSE06": 9.4, "DD-PBE0": 9.9, "HISS": 10.7, "HSE06, relaxed": 9.4}, "range_in_decades": 1.9}}, "notes": ["Its rates count the other saddles given too, while the barrier and the prefactor beside them are those of r²SCAN's highest alone. A height over it is from single points at both saddles, as the search left them, with spin tested only at a narrow gap. Relaxed HSE06 takes HSE06's."]}, {"hop": "the vacancy moves", "saddles_on_the_way": 2, "at_the_highest": "a rearrangement on the way", "film's_change": {"furthest_move": "O by 2.13 Å", "move_over_0.5_Å": "7 O, 5 Ga and 1 Zn", "bonds_broken": "8 Ga–O and 4 Zn–O", "bonds_made": "4 Ga–O and 3 Zn–O"}, "saddle": {"its_unstable_mode_moves_most": "O", "moving_O's_metals": "Ga at 1.87 Å (4 O), Zn at 2.20 Å (4 O), Zn at 2.20 Å (6 O), Ga at 2.24 Å (5 O)", "atoms_within_3.5_Å_of_the_moving_O_xyz": "O 0.00 0.00 0.00; Ga -1.81 0.50 0.04; Zn 0.47 -0.66 -2.04; Zn 2.06 0.74 -0.14; Ga 0.79 -0.09 2.10; O 1.26 1.82 1.74; O 2.32 -0.90 1.37; O -1.57 2.34 0.45; O 2.22 0.18 -2.01; O -2.77 -0.50 1.23; O 0.12 -1.73 2.66; Ga -0.26 2.82 1.64; O -2.92 0.45 -1.49; O -1.67 -3.03 -0.34", "imaginary_wavenumber_cm⁻¹": 80}, "end": {"metals_about_the_emptied_site": "Ga2Zn"}, "end_over_the_start_eV": {"r²SCAN": 0.21, "HSE06": 0.16, "DD-PBE0": 0.15, "HISS": 0.01, "HSE06, relaxed": 0.16}, "barrier_eV": {"r²SCAN": 0.5, "HSE06": 0.53, "DD-PBE0": 0.6, "HISS": 0.67, "HSE06, relaxed": 0.53}, "barrier's_range_across_methods": {"eV": 0.18, "percent_of_their_mean": 31}, "zero-point_change_eV": -0.04, "rates": {"100 °C": {"prefactor_THz": 19.0, "log10_of_the_rate_per_second": {"r²SCAN": 6.6, "HSE06": 6.1, "DD-PBE0": 5.2, "HISS": 4.2, "HSE06, relaxed": 6.1}, "range_in_decades": 2.4}, "250 °C": {"prefactor_THz": 16.0, "log10_of_the_rate_per_second": {"r²SCAN": 8.4, "HSE06": 8.1, "DD-PBE0": 7.5, "HISS": 6.7, "HSE06, relaxed": 8.1}, "range_in_decades": 1.7}, "400 °C": {"prefactor_THz": 15.0, "log10_of_the_rate_per_second": {"r²SCAN": 9.4, "HSE06": 9.2, "DD-PBE0": 8.7, "HISS": 8.1, "HSE06, relaxed": 9.2}, "range_in_decades": 1.3}}}]}, {"charge": "0", "start": {"vacant_O_site_in_the_perfect_film": {"its_metals_(and_how_many_O_each_has)": "Ga at 1.82 Å (4 O), Zn at 1.95 Å (4 O), Zn at 2.01 Å (5 O)", "Bader_charge_e": -1.3, "electron's_potential_energy_over_the_mean_at_O_eV": 0.73}, "trapped_electrons": {"of_the_highest_filled_level": "Ga with 3 O has 27% (and gains 0.77 e), Zn with 3 O has 23% (and gains 0.41 e)", "closest_of_those_metals": "Ga–Zn at 2.60 Å, against 3.39 in the perfect film"}}, "search": "14 relaxations at neighbouring places, 19 NEBs and 18 saddles", "ionising": "It can give electrons to the conduction band. In r²SCAN the lowest such way found has its top 1.25 eV over the start. That is only an upper bound, and has no rate, since the band lies well over its true edge at this k-point. That way is lower than any hop that was found at this charge, so in r²SCAN it would probably ionise first.", "hops": [{"hop": "the vacancy moves", "saddles_on_the_way": 1, "film's_change": {"furthest_move": "O by 3.56 Å", "move_over_0.5_Å": "1 O, 1 Zn and 1 Ga", "bonds_broken": "3 Ga–O and 1 Zn–O", "bonds_made": "2 Ga–O and 2 Zn–O"}, "saddle": {"its_unstable_mode_moves_most": "O", "moving_O's_metals": "Ga at 1.94 Å (4 O), Ga at 2.02 Å (4 O), Ga at 2.26 Å (4 O), Zn at 2.36 Å (4 O)", "atoms_within_3.5_Å_of_the_moving_O_xyz": "O 0.00 0.00 0.00; Ga -0.07 -1.22 -1.51; Ga 0.22 -1.64 1.16; Ga -0.69 2.09 0.54; Zn 1.47 1.20 -1.41; O 1.62 -0.72 -2.10; O -1.33 -0.25 -2.55; O -1.78 1.37 1.87; O -0.97 -1.20 2.51; O 2.08 -1.65 1.40; Ga -2.52 -0.48 1.58; Ga -2.59 0.79 -1.59; O -2.01 2.35 -0.82; O -3.22 -0.11 -0.18", "imaginary_wavenumber_cm⁻¹": 372}, "end": {"trapped_electrons": {"in_a_bond_whose_level_is_mixed_with_r²SCAN's_highest_valence_state,_or_lies_under_it": "Ga with 3 O (and gains 0.58 e), Ga with 3 O (and gains 0.63 e)", "closest_of_those_metals": "Ga–Ga at 2.45 Å, against 3.12 in the perfect film"}, "metals_about_the_emptied_site": "Ga3"}, "end_over_the_start_eV": {"r²SCAN": -0.71, "HSE06": -0.74, "DD-PBE0": -0.73, "HISS": -0.75, "HSE06, relaxed": -0.74}, "barrier_eV": {"r²SCAN": 1.77, "HSE06": 1.94, "DD-PBE0": 2.13, "HISS": 2.4, "HSE06, relaxed": 1.94}, "barrier's_range_across_methods": {"eV": 0.63, "percent_of_their_mean": 31}, "zero-point_change_eV": -0.08, "rates": {"100 °C": {"prefactor_THz": 250.0, "log10_of_the_rate_per_second": {"r²SCAN": -9.5, "HSE06": -11.8, "DD-PBE0": -14.3, "HISS": -18.0, "HSE06, relaxed": -11.9}, "range_in_decades": 8.5}, "250 °C": {"prefactor_THz": 170.0, "log10_of_the_rate_per_second": {"r²SCAN": -2.8, "HSE06": -4.5, "DD-PBE0": -6.2, "HISS": -8.9, "HSE06, relaxed": -4.5}, "range_in_decades": 6.1}, "400 °C": {"prefactor_THz": 150.0, "log10_of_the_rate_per_second": {"r²SCAN": 0.9, "HSE06": -0.4, "DD-PBE0": -1.7, "HISS": -3.8, "HSE06, relaxed": -0.4}, "range_in_decades": 4.7}}}]}], "note_on_the_runs": "A run of rough relaxations has up to four, with the time of all and the steps of the longest.", "run_times": ["rough r²SCAN relaxations of a search, in our DFT code, 16 runs (173 atoms): 136 to 2,023 s each on 4 vCPUs (AMD EPYC, Intel Xeon).", "rough r²SCAN bands, with their saddles and descents, in our DFT code, 32 runs (173 atoms): 470 to 4,192 s each on 4 vCPUs (AMD EPYC, Intel Xeon).", "rough r²SCAN bands, with their saddles and descents, in our DFT code, 69 runs (173 atoms): 15 to 101 s each on one H100.", "rough r²SCAN bands, with their saddles and descents, in our DFT code, 48 runs (173 atoms): 129 to 3,297 s each on 8 vCPUs (AMD EPYC, AMD EPYC 9755, Intel Xeon).", "r²SCAN saddle search and single point, in our DFT code, 4 runs (173 atoms): 17 to 24 s each on one H100.", "single points in HSE06, DD-PBE0, HISS, with the search for lower states, in our DFT code, 8 runs (173 atoms): 37 to 79 s each on one H100.", "HSE06 saddle search and single point, in our DFT code, 4 runs (173 atoms): 25 to 32 s each on one H100.", "r²SCAN relaxation and single point, in our DFT code, 4 runs (173 atoms): 12 to 20 s each on one H100.", "HSE06 relaxation and single point, in our DFT code, 4 runs (173 atoms): 20 to 28 s each on one H100.", "the whole cell's rough r²SCAN force constants, by finite differences, in our DFT code, 8 runs (173 atoms): 161 to 219 s each on one H100.", "r²SCAN saddle search and single point, in our DFT code (173 atoms): 279 s on 8 vCPUs (AMD EPYC).", "single points in r²SCAN, HSE06, DD-PBE0, HISS, with the search for lower states, in our DFT code, 4 runs (173 atoms): 38 to 59 s each on one H100."]}